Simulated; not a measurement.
{"property": "segregation of a dopant, solute or vacancy to a planar fault", "host": "MoSi2", "host_structure": "C11b", "fault": "stacking fault on (1 1 0), with a shift of 1/4[1 -1 1]", "guest": "Si on a site of Mo", "series": ["Guests on sites of Mo at the stacking fault on (1 1 0), with a shift of 1/4[1 -1 1] in C11b MoSi2"], "definition": "A segregation energy is that of the cell with the guest at a site, less that with it at the reference, 12.4 Å from the fault's middle. A negative one means that the fault binds the guest.", "method": "r²SCAN, with plane waves and PAW, in a fixed periodic cell of 132 sites, in which the faults lie 25 Å apart and the guest 9.0 Å from its images. The learned potential PET-MAD, which knows no charge, relaxed 15 starts, with the guest or its neighbours pushed off each site. r²SCAN relaxed every atom, from each ideal site, keeping each start's symmetry. The plane waves faded out smoothly about a cutoff of 450 eV, with Gaussian smearing of 0.2 eV, and energies are taken to zero width. It was relaxed on 3×3×1 k-points, and its energy is on 8×8×2. The DFT code's search for lower electronic states ran on each final structure, on the coarser mesh, and included magnetic ones. PBEsol and RPBE repeated the main sites as single points on r²SCAN's structures, at 300 and 300 eV. The structures were scaled by 0.998 for PBEsol and 1.010 for RPBE, which brings the pure host to that functional's own volume. There is no spin–orbit coupling, and no vibration or temperature. Neighbours are listed out to 3.14 Å, or to 1.22 times the nearest one's distance if that is more. As the guest left the centre of a far site, it was also pushed that way at each site where it had stayed at the centre, and relaxed again.", "known_errors": "These segregation energies haven't been checked against measurements. Wider or longer cells, or denser k-meshes, moved the energies of ten substitutional solutes in nonmagnetic elemental metals by 0.005 eV (5%) on average, and at most by 0.02. Larger cells weren't tried in compounds. A search with three times the starts and no symmetry changed one of 13 cases drawn at random, none of them an interstitial, by over 0.01 eV. That was Ni in TiN, by 0.06, which can leave its site in several directions. A metal's expansion is an estimate, corrected by the finer mesh's stress and a guessed stiffness, and can differ by 0.05 Å from its relaxed structure's.", "doubts": ["Some of these results are doubtful; see the notes after them."], "segregation_energy_on_the_site_nearest_the_fault's_middle_eV": {"r2SCAN": -0.552, "PBEsol": -0.464, "RPBE": -0.448}, "agreement": "The methods agree on the sign. They span 0.104, or 21% of their mean size.", "sites": [{"height_ang": -1.1, "segregation_energy_eV": {"r2SCAN": -0.552, "PBEsol": -0.464, "RPBE": -0.448}, "r2SCAN": {"without_the_guest": {"neighbours_ang": "2 Si at 2.573, 4 Si at 2.595, 2 Si at 2.606, 2 Si at 2.630", "bader_charge_e": 0.14}, "neighbours_ang": "2 Si at 2.447, 1 Si at 2.583, 3 Si at 2.589, 2 Si at 2.695, 1 Si at 2.703, 1 Si at 2.714, 1 Mo at 3.027, 1 Mo at 3.040", "move_off_the_site_ang": 0.23, "bader_charge_e": 0.03, "segregation_on_the_coarser_mesh_eV": -0.605}}, {"height_ang": -3.35, "segregation_energy_eV": {"r2SCAN": -0.394, "PBEsol": -0.337, "RPBE": -0.36}, "r2SCAN": {"without_the_guest": {"neighbours_ang": "2 Si at 2.596, 2 Si at 2.601, 2 Si at 2.607, 2 Si at 2.612, 2 Si at 2.623", "bader_charge_e": 0.16}, "neighbours_ang": "1 Si at 2.352, 1 Si at 2.472, 1 Si at 2.501, 2 Si at 2.606, 1 Si at 2.734, 1 Si at 2.739, 1 Si at 2.801, 2 Mo at 2.867, 1 Si at 2.912, 1 Si at 3.085", "move_off_the_site_ang": 0.49, "bader_charge_e": -0.03, "segregation_on_the_coarser_mesh_eV": -0.387}}, {"height_ang": -5.61, "segregation_energy_eV": {"r2SCAN": -0.004}, "r2SCAN": {"without_the_guest": {"neighbours_ang": "2 Si at 2.597, 4 Si at 2.603, 2 Si at 2.609, 2 Si at 2.624", "bader_charge_e": 0.16}, "neighbours_ang": "1 Si at 2.339, 1 Si at 2.475, 1 Si at 2.484, 1 Si at 2.601, 1 Si at 2.607, 1 Si at 2.758, 1 Si at 2.765, 1 Si at 2.841, 1 Mo at 2.875, 1 Mo at 2.880, 1 Si at 2.908, 1 Si at 3.087", "move_off_the_site_ang": 0.49, "bader_charge_e": 0.0, "segregation_on_the_coarser_mesh_eV": 0.008}}, {"height_ang": -10.15, "segregation_energy_eV": {"r2SCAN": 0.008}, "r2SCAN": {"without_the_guest": {"neighbours_ang": "8 Si at 2.604, 2 Si at 2.622", "bader_charge_e": 0.16}, "neighbours_ang": "2 Si at 2.412, 2 Si at 2.643, 2 Si at 2.689, 2 Si at 2.702, 1 Mo at 2.864, 1 Mo at 2.885, 2 Si at 2.969", "move_off_the_site_ang": 0.45, "bader_charge_e": -0.01, "segregation_on_the_coarser_mesh_eV": 0.006}}, {"height_ang": -12.41, "role": "the reference", "stands_at_eV": 0.0, "r2SCAN": {"without_the_guest": {"neighbours_ang": "8 Si at 2.604, 2 Si at 2.622", "bader_charge_e": 0.16}, "neighbours_ang": "2 Si at 2.412, 2 Si at 2.643, 4 Si at 2.696, 2 Mo at 2.874, 2 Si at 2.968", "move_off_the_site_ang": 0.45, "bader_charge_e": -0.02}}], "relaxation_volume_at_the_reference_from_the_cell's_pressure_r2SCAN_ang3": 3.2, "clean_fault_r2SCAN": {"energy_mJ_per_m2": 323, "expansion_along_the_normal_ang": -0.08, "volume_for_each_site_ang3": 13.32}, "perfect_crystal_r2SCAN": {"space_group": "I4/mmm (139)", "unstrained_cell_to_which_the_indices_refer": {"a_ang": 3.202, "b_ang": 3.202, "c_ang": 7.818, "alpha": 90.0, "beta": 90.0, "gamma": 90.0}, "bulk_modulus_at_fixed_shape_and_sites_GPa": 222}, "structures_r2SCAN": {"about": "The atoms are those nearest the guest, in Å from it, with z along the fault's normal.", "cell_ang": [[9.035, 0.0, 0.0], [4.496, 7.837, 0.0], [-2.259, 0.0, 24.824]], "at_a_height_of_-1.1_ang": ["Si 0.000 0.000 0.000", "Si 1.139 0.663 -2.061", "Si -1.153 -0.653 -2.058", "Si 2.214 1.306 0.255", "Si -0.004 -2.579 0.215", "Si -0.011 2.581 0.211", "Si -2.224 -1.301 0.259", "Si -0.012 1.267 2.378", "Si -0.007 -1.267 2.380", "Si 2.328 -1.351 0.245", "Si -2.340 1.352 0.244", "Mo 1.140 -1.949 -2.016", "Mo -1.155 1.958 -2.019", "Mo 2.265 0.014 2.459", "Mo -2.284 -0.011 2.461", "Si -1.135 -3.270 -2.035", "Si 3.406 -0.651 -2.028", "Si 1.121 3.278 -2.036", "Si -3.420 0.657 -2.027", "Si 2.239 -2.606 2.469", "Si 2.259 2.602 2.462", "Si -2.256 2.608 2.469", "Si -2.277 -2.600 2.462", "Mo -0.007 0.003 -4.280", "Mo 3.372 1.967 -2.028", "Mo -3.385 -1.959 -2.027", "Mo -2.255 -3.916 0.219", "Mo -4.525 0.002 0.240", "Mo -0.022 3.902 2.450", "Mo 0.004 -3.901 2.451"], "at_the_reference": ["Si 0.000 0.000 0.000", "Si 0.188 2.405 0.000", "Si -2.179 1.034 0.000", "Si -2.047 -1.671 -0.001", "Si 2.470 0.944 0.000", "Si -0.869 -1.051 2.325", "Si -0.869 -1.051 -2.325", "Si 1.346 0.232 2.325", "Si 1.345 0.231 -2.325", "Mo -0.904 1.563 2.236", "Mo -0.904 1.563 -2.236", "Si 0.256 -2.957 0.000", "Si 2.440 -1.692 0.000", "Mo 1.366 -2.357 2.275", "Mo 1.366 -2.357 -2.275", "Si -3.188 0.271 2.280", "Si -3.188 0.271 -2.280", "Si 1.354 2.901 2.280", "Si 1.354 2.901 -2.280", "Mo -2.052 3.546 0.000", "Mo -4.319 -0.363 0.000", "Mo 2.466 3.566 0.000", "Si -0.900 -3.665 2.273", "Si 3.629 -1.042 2.273", "Si -0.901 -3.666 -2.274", "Si 3.629 -1.042 -2.273", "Mo -3.134 -2.329 2.262", "Mo -3.134 -2.330 -2.262", "Mo 3.581 1.560 -2.262", "Mo 3.582 1.560 2.262"]}, "notes_on_the_results": {"doubts": ["The guest lies 0.45 Å off its site at the reference, and not every direction was tried at each site. "]}, "run_times": ["r²SCAN relaxation of the perfect crystal, in the DFT code (3 atoms): 56 s on 8 vCPUs (AMD EPYC).", "a search of a boundary's structures on the learned potential PET-MAD (33 atoms): 34 s on 16 vCPUs (Intel Xeon).", "r²SCAN relaxation of a fault, with single points of it and of the perfect crystal, in the DFT code (33 atoms): 749 s on 16 vCPUs (AMD EPYC).", "a search of a guest's sites and forms on the learned potential PET-MAD (132 atoms): 45 s on 16 vCPUs (AMD EPYC).", "r²SCAN runs of the wide cell without a guest, in the DFT code, 2 runs (132 atoms): 118 to 306 s each on 16 vCPUs (AMD EPYC).", "r²SCAN relaxation and single point of a guest at one site, in the DFT code, 6 runs (132 atoms): 847 to 2,719 s each on 16 vCPUs (AMD EPYC, Intel Xeon, Intel Xeon 6975P-C).", "PBEsol search for the perfect crystal's volume, in the DFT code (3 atoms): 12 s on 8 vCPUs (AMD EPYC).", "PBEsol single points on r²SCAN's structures, in the DFT code, 3 runs (132 atoms): 370 to 729 s each on 16 vCPUs (Intel Xeon).", "RPBE search for the perfect crystal's volume, in the DFT code (3 atoms): 15 s on 8 vCPUs (AMD EPYC).", "RPBE single points on r²SCAN's structures, in the DFT code, 3 runs (132 atoms): 328 to 816 s each on 16 vCPUs (Intel Xeon, Intel Xeon 6975P-C)."]}